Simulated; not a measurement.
{"formula": "LaRh3Sn2", "space_group": "Imma", "property": "orbital make-up of the electronic states", "method": {"name": "r²SCAN, with Löwdin's projections of the states", "program": "our DFT code", "known_error": "In our tests on 61 crystals, our DFT code and VASP agreed within 0.05 eV on a centre and 1 point on a share nine times in ten, but another choice of orbitals often changes a share by 10 to 60% of itself, and typically moves a centre by 0.1 eV, or by 0.3 for an early metal's d and 0.7 for a metal's p."}, "notes": ["Our DFT code projects the states on free atoms' orbitals, made orthogonal by Löwdin's method, and our own script averages over energy, so counts and shares are approximate.", "A shell's centre is the mean energy of the middle 80% of its filled states, over all its element's atoms, and its marks are the means around their 10% and 90% points. Its count includes its share of the bonds, so a formally empty shell has one too.", "Energies are from the Fermi level, and states are counted down to −12 eV, or −17 for La 5d, Sn 5s and Sn 5p. A shell may have gaps between its marks, so its centre is a mean and needn't be a level. Weight in a distant band can pull a mark far out, and the centre too.", "Densities of states are of both spins, and are converged to about 5%, except beside narrow peaks and in dips. Those at the Fermi level are averaged over about 0.1 eV, so beside a steep edge they take in its tail.", "The rest of the states lies in shells that aren't named, such as most elements' outer s, or in no orbital, as between the atoms. Most metals' empty p shells aren't projected on, so their neighbours' counts and shares take in part of that weight.", "The d shell of La is wide enough to take in part of the neighbours' states, so its weight in the filled states and at the Fermi level can be too high.", "The f shell of La is empty in the free atom, so its count is mixed in from other states, and its weight in the filled states and at the Fermi level depends much on the projection.", "These states are calculated without spin–orbit coupling, which would split Sn 5p."], "caution": "The crystal's structure or ground state is in some doubt; see the notes after the results.", "structure": {"cell": {"a": 7.944, "b": 10.186, "c": 5.983}, "sites": [["La", "4e", 0, 0.25, 0.6903], ["Rh", "4c", 0.25, 0.25, 0.25], ["Rh", "8f", 0.2788, 0, 0], ["Sn", "8h", 0, 0.083, 0.2048]], "relaxed_in": "r²SCAN", "starting_structure": "a guess, made by putting other elements into another crystal's structure, and relaxing or resizing it with learned potentials"}, "values": {"filled_shells": {"La 5d": {"electrons_per_atom": 1.9, "centre_eV": -2.59, "lower_mark_eV": -6.5, "upper_mark_eV": -0.6}, "La 4f": {"electrons_per_atom": 0.2, "centre_eV": -1.89, "lower_mark_eV": -4.0, "upper_mark_eV": -0.5}, "Rh 4d": {"electrons_per_atom": 8.5, "centre_eV": -2.41, "lower_mark_eV": -4.3, "upper_mark_eV": -1.1}, "Sn 5s": {"electrons_per_atom": 1.3, "centre_eV": -8.39, "lower_mark_eV": -9.8, "upper_mark_eV": -4.3}, "Sn 5p": {"electrons_per_atom": 2.6, "centre_eV": -3.63, "lower_mark_eV": -6.0, "upper_mark_eV": -0.9}}, "states_at_the_fermi_level_per_eV_per_atom": 0.18, "mean_states_per_eV_per_atom_in_ranges_from_the_fermi_level": {"−1.5 to 0 eV": 0.83, "−0.3 to 0 eV": 0.34, "0 to 0.3 eV": 0.17, "0 to 1.5 eV": 0.64}, "shares_at_the_fermi_level_percent": {"Rh 4d": 34, "La 5d": 29, "Sn 5p": 21, "Sn 5s": 2, "La 4f": 2, "the rest": 11}, "states_at_the_fermi_level_per_eV_per_atom_of_its_element": {"La 5d": 0.32, "La 4f": 0.019, "Rh 4d": 0.12, "Sn 5s": 0.013, "Sn 5p": 0.11}}, "ground_state": {"method": "r²SCAN", "program": "our DFT code", "energy_above_hull_meV_per_atom": 49, "magnetic_order": "none"}, "notes_on_the_results": {"notes": ["Within 1.5 eV of the Fermi level the density of states, per eV and atom and averaged over about 0.1 eV, is highest (1.87) at −1.40 eV. Within 1.5 eV of the Fermi level it is lowest (0.13) at +0.10 eV.", "The remaining notes are on the crystal's structure and ground state.", "The crystal lies 49 meV per atom above another structure of this formula, one built by analogy with a form of CaRh₃Sn₂, in space group P6mm."]}, "run_times": {"this_property": ["Our DFT code, r²SCAN single point with density of states (12 atoms, 8×8×8 k-mesh, 14×14×14 k-mesh for the density of states): 93 s on 16 vCPUs (Intel Xeon)."]}}